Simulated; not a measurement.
{"material": "P-42₁m BaTe₃(001) on I-42m Cu₂WS₄(001)", "family": "junctions of semiconductors and insulators", "design": {"substrate": "Cu2WS4", "film": "BaTe3", "fit": 1}, "method": "One abrupt interface between two stoichiometric slabs in vacuum, at 0 K, with the film strained to the substrate. Indices are on the axes of each space group's standard setting. Each crystal was relaxed beforehand in r²SCAN+rVV10 in VASP. The learned potential PET-MAD ranked its faces and endings, and with D3 chose the arrangement, and but for magnetic metals and some other magnets set the film's thinning and inner displacements and each slab's far face, which DFT holds as they are. r²SCAN+rVV10 in our DFT code (PAW, 480 eV, dipole correction) relaxed up to 6 Å on each side of the interface, and the same atoms of each slab alone, for up to three pairs of endings. The values are those of the pair with the highest work of separation less the cost of its two cuts, which is the potential's less what the bare slabs gain in DFT. Band edges are those of the unstrained bulk crystals in HSE06, plus any spin–orbit shift from r²SCAN in VASP, lined up by the atoms' potentials in each slab's middle, and followed to the interface along any field there.", "check_against_measurements": {"summary": "The valence offsets were compared with published measurements on 103 pairs, whatever face was measured, and the conduction offsets on 40, many of them derived from measured gaps. They were 0.91 and 0.93 eV off (root mean square). Half of the valence offsets were within 0.38 eV, but 19 missed by over 1 eV, and the worst by 3.9 eV. Sorted afterwards, those with a face that is said to be made neutral by a partly filled plane, or with a warning of a field, did no better than predicting no change, and those with a gap of over 6 eV were about 1.2 eV off. The work and the dipole are unchecked. About a fifth of the library was added after this comparison: most of its magnets, ordered alloys and semimetals, every crystal of over 24 atoms, and those with Pr, Nd or a noble gas.", "properties": {"valence offset": {"bar": "missed, with a mean error in a change of 0.92 eV, against a bar of 0.35 and 1.76 for predicting no change", "least_change_taken_as_resolved": "0.95 eV"}, "conduction offset": {"bar": "missed, with a mean error in a change of 0.70 eV, against a bar of 0.35 and 1.42 for predicting no change", "least_change_taken_as_resolved": "0.95 eV"}}}, "known_limit": "Our DFT code often warns that a k-mesh, which is shifted off Γ, lacks the crystal's symmetry. For 107 bulk crystals with that warning, the HSE06 gaps were within 0.1 eV of VASP's. Its effect on the slabs is untested.", "warnings": ["Nothing tests how far the two crystals would react in time, or whether this interface could be grown. Other faces, endings or oxygen contents can give very different values."], "caution": "Some of these results are doubtful; see the notes after them.", "substrate": {"formula": "Cu2WS4", "space_group": "I-42m", "lattice_lengths_A": [5.397, 5.397, 10.104], "face": "(001)", "cells_in_the_ending": 1, "outer_planes_before_relaxing": "S₂, Cu₂W at 1.3 Å, S₂ at 2.6 Å", "on_the_relaxed_bare_face": "each element's outermost atom lies at a depth of 0.0 Å for S, 1.3 Å for W and 1.3 Å for Cu", "hse06_gap_eV": 2.3, "r2scan_rvv10_gap_without_spin_orbit_coupling_eV": 1.61, "spin_orbit_coupling_included": true, "bare_ionisation_energy_eV": 6.32, "bare_electron_affinity_eV": 4.02}, "film": {"formula": "BaTe3", "space_group": "P-42_1m", "lattice_lengths_A": [7.971, 7.971, 4.426], "face": "(001)", "cells_in_the_ending": 1, "outer_planes_before_relaxing": "Te₂, Te at 1.7 Å, Ba₂ at 2.2 Å, Te at 2.7 Å (the cut goes through a plane of Te₄, and leaves it partly filled, with Te₂)", "on_the_relaxed_bare_face": "each element's outermost atom lies at a depth of 0.0 Å for Te and 2.2 Å for Ba", "note": "The lattice lengths are the unstrained crystal's, and the bare levels the strained film's.", "hse06_gap_eV": 1.38, "r2scan_rvv10_gap_without_spin_orbit_coupling_eV": 1.07, "spin_orbit_coupling_included": true, "bare_ionisation_energy_eV": 6.11, "bare_electron_affinity_eV": 4.73}, "fit": "1 cell of BaTe₃(001) on 2 of Cu₂WS₄(001), with [100] along [110], in 58.3 Å² and 96 atoms; the film is strained by −4.2% and −4.2% in the plane and +3.8% along its normal", "values": {"valence_offset_eV": 0.12, "conduction_offset_eV": -0.8, "work_of_separation_J_per_m2": 0.21, "shortest_distance_across_A": 3.65, "interface_dipole_eV": -0.1, "alignment": "between types I and II, as the two valence edges are nearly level"}, "standard_errors": {}, "definitions": {"valence_offset_eV": "The film's valence edge less the substrate's.", "conduction_offset_eV": "The film's conduction edge less the substrate's.", "work_of_separation_J_per_m2": "The energy to part the interface into two relaxed slabs, with the film still strained.", "shortest_distance_across_A": "The shortest distance between an atom of the substrate and one of the film.", "interface_dipole_eV": "How far joining raises the film's levels against the substrate's, from where a common vacuum level puts them."}, "search": ["the learned potential PET-MAD, with D3's dispersion, relaxed 32 placings, and has a work of separation of 0.18 J/m² for this one", "Cu₂WS₄ ends, before relaxing and in one cell of its face, in S₂, Cu₂W at 1.3 Å, S₂ at 2.6 Å", "BaTe₃ ends, before relaxing and in one cell of its face, in Te₂, Te at 1.7 Å, Ba₂ at 2.2 Å, Te at 2.7 Å (the cut goes through a plane of Te₄, and leaves it partly filled, with Te₂)"], "other_endings": [], "bonding": "shortest distance across 3.65 Å (Te–S, the film's atom first); contacts within 1.17 times their covalent radii and 0.7 Å of both atoms' shortest: none", "structure": {"cell_A": [[5.397, 5.397, 0.0], [-5.397, 5.397, 0.0], [0.0, 0.0, 57.6]], "symbols": "S S Cu Cu W S S S S Cu Cu W S S S S Cu Cu W S S S S Cu Cu W S S S S Cu Cu W S S S S Cu Cu W S S S S Cu Cu W S S S S Cu Cu W S S Te Te Te Ba Ba Te Te Te Te Te Te Ba Ba Te Te Te Te Te Te Ba Ba Te Te Te Te Te Te Ba Ba Te Te Te Te Te Te Ba Ba Te Te Te", "substrate_atoms": 56, "positions_from_the_learned_potential_A": [[-1.41, 9.38, 7.09], [1.41, 1.41, 7.09], [0.0, 2.69, 8.39], [-2.7, 5.4, 8.39], [2.7, 2.7, 8.38], [1.41, 3.98, 9.68], [-1.42, 6.81, 9.68], [1.29, 1.29, 12.21], [4.11, 4.11, 12.21], [-2.7, 5.4, 13.5], [0.0, 2.7, 13.5], [0.0, 0.0, 13.5], [-1.29, 6.69, 14.79], [1.29, 4.11, 14.79], [3.99, 3.99, 17.26], [1.41, 1.41, 17.26], [0.0, 2.7, 18.55], [-2.7, 5.4, 18.55], [-2.7, 8.1, 18.55], [1.41, 3.99, 19.84], [-1.41, 6.81, 19.84], [1.26, 1.29, 22.37], [4.09, 4.14, 22.37], [-2.71, 5.37, 23.6], [-0.01, 2.7, 23.68], [-0.0, 0.01, 23.68], [-1.31, 6.7, 24.86], [1.26, 4.15, 24.97], [-1.41, 3.99, 7.09], [1.41, 6.81, 7.09], [0.0, 8.09, 8.39], [2.7, 5.4, 8.39], [2.7, 8.1, 8.38], [1.41, 9.38, 9.68], [3.98, 6.81, 9.68], [1.29, 6.69, 12.21], [-1.29, 4.11, 12.21], [2.7, 5.4, 13.5], [0.0, 8.1, 13.5], [0.0, 5.4, 13.5], [4.11, 6.69, 14.79], [-4.11, 4.11, 14.79], [-1.41, 3.99, 17.26], [1.41, 6.81, 17.26], [0.0, 8.1, 18.55], [2.7, 5.4, 18.55], [2.7, 8.1, 18.55], [1.41, 9.38, 19.84], [-1.41, 1.41, 19.84], [1.31, 6.69, 22.34], [-1.28, 4.08, 22.34], [2.7, 5.42, 23.69], [0.0, 8.11, 23.6], [-0.0, 5.4, 23.61], [-1.28, 1.29, 25.01], [1.3, 9.48, 24.92], [0.66, 1.25, 50.51], [1.6, 6.66, 50.51], [3.83, 6.65, 48.85], [1.13, 3.96, 48.32], [1.13, 9.35, 48.31], [-1.56, 6.64, 47.56], [-1.57, 8.93, 45.99], [-1.57, 4.35, 46.0], [0.68, 1.25, 45.94], [1.57, 6.65, 45.95], [3.82, 6.65, 44.27], [1.13, 3.95, 43.72], [1.13, 9.35, 43.71], [-1.56, 6.64, 43.16], [-1.56, 8.86, 41.47], [-1.58, 4.43, 41.47], [0.64, 1.24, 41.37], [1.62, 6.66, 41.37], [3.82, 6.65, 39.68], [1.13, 3.95, 39.12], [1.13, 9.35, 39.12], [-1.56, 6.64, 38.57], [-1.56, 8.86, 36.87], [-1.58, 4.43, 36.87], [0.64, 1.24, 36.77], [1.62, 6.66, 36.78], [3.82, 6.65, 35.08], [1.13, 3.95, 34.53], [1.13, 9.35, 34.53], [-1.56, 6.64, 33.97], [-1.57, 8.9, 32.31], [-1.57, 4.39, 32.3], [0.72, 1.25, 32.21], [1.53, 6.65, 32.23], [3.82, 6.67, 30.64], [1.15, 3.96, 29.94], [1.13, 9.35, 29.95], [-1.56, 6.64, 29.36], [-1.55, 8.91, 27.77], [-1.57, 4.34, 27.79]], "relaxed_positions_A": [[-1.41, 9.38, 7.09], [1.41, 1.41, 7.09], [0.0, 2.69, 8.39], [-2.7, 5.4, 8.39], [2.7, 2.7, 8.38], [1.41, 3.98, 9.68], [-1.42, 6.81, 9.68], [1.29, 1.29, 12.21], [4.11, 4.11, 12.21], [-2.7, 5.4, 13.5], [0.0, 2.7, 13.5], [0.0, 0.0, 13.5], [-1.29, 6.69, 14.79], [1.29, 4.11, 14.79], [3.99, 3.99, 17.26], [1.41, 1.41, 17.26], [0.0, 2.7, 18.55], [-2.7, 5.4, 18.55], [-2.7, 8.1, 18.55], [1.41, 3.99, 19.84], [-1.41, 6.81, 19.84], [1.26, 1.3, 22.37], [4.09, 4.14, 22.36], [-2.71, 5.38, 23.61], [-0.02, 2.7, 23.68], [-0.01, 0.0, 23.67], [-1.3, 6.69, 24.88], [1.26, 4.14, 24.95], [-1.41, 3.99, 7.09], [1.41, 6.81, 7.09], [0.0, 8.09, 8.39], [2.7, 5.4, 8.39], [2.7, 8.1, 8.38], [1.41, 9.38, 9.68], [3.98, 6.81, 9.68], [1.29, 6.69, 12.21], [-1.29, 4.11, 12.21], [2.7, 5.4, 13.5], [0.0, 8.1, 13.5], [0.0, 5.4, 13.5], [4.11, 6.69, 14.79], [-4.11, 4.11, 14.79], [-1.41, 3.99, 17.26], [1.41, 6.81, 17.26], [0.0, 8.1, 18.55], [2.7, 5.4, 18.55], [2.7, 8.1, 18.55], [1.41, 9.38, 19.84], [-1.41, 1.41, 19.84], [1.31, 6.69, 22.33], [-1.29, 4.09, 22.33], [2.69, 5.42, 23.67], [-0.0, 8.1, 23.6], [-0.01, 5.4, 23.6], [-1.29, 1.28, 24.99], [1.29, 9.49, 24.92], [0.66, 1.26, 50.53], [1.6, 6.66, 50.53], [3.83, 6.66, 48.86], [1.13, 3.96, 48.34], [1.12, 9.36, 48.33], [-1.56, 6.65, 47.58], [-1.57, 8.94, 46.01], [-1.57, 4.35, 46.01], [0.68, 1.26, 45.96], [1.57, 6.66, 45.97], [3.82, 6.65, 44.29], [1.13, 3.95, 43.74], [1.13, 9.35, 43.73], [-1.56, 6.65, 43.18], [-1.56, 8.86, 41.48], [-1.58, 4.44, 41.49], [0.64, 1.24, 41.38], [1.62, 6.66, 41.39], [3.82, 6.65, 39.7], [1.13, 3.95, 39.14], [1.13, 9.35, 39.14], [-1.56, 6.65, 38.59], [-1.56, 8.86, 36.89], [-1.58, 4.44, 36.89], [0.64, 1.24, 36.79], [1.62, 6.66, 36.8], [3.82, 6.65, 35.1], [1.13, 3.95, 34.55], [1.13, 9.35, 34.55], [-1.56, 6.65, 33.99], [-1.56, 8.89, 32.32], [-1.56, 4.41, 32.32], [0.72, 1.25, 32.2], [1.55, 6.65, 32.21], [3.83, 6.65, 30.64], [1.15, 3.95, 29.91], [1.14, 9.35, 29.92], [-1.56, 6.64, 29.33], [-1.55, 8.93, 27.75], [-1.56, 4.35, 27.77]], "largest_force_eV_per_A": 0.019}, "notes_on_the_results": {"warnings": ["In the slab of BaTe₃, the elements' potentials have shifted from the bulk's by amounts that differ by 0.26 eV, and their mean places its edges.", "BaTe₃'s bare levels, and so the dipole, are those of its partly filled plane, and may be far from a real surface's. So may the line-up, where the crystals hardly bond."]}, "run_times": ["structure search with the learned potential PET-MAD and D3 (96 atoms): 200 s on 16 vCPUs (AMD EPYC).", "r²SCAN+rVV10 potentials and edges of a bulk crystal in our DFT code, 2 runs (7 to 8 atoms): 6 to 9 s each on 16 vCPUs (AMD EPYC).", "HSE06 band edges of a bulk crystal in our DFT code, 2 runs (7 to 8 atoms): 12 to 32 s each on 16 vCPUs (AMD EPYC, Intel Xeon).", "r²SCAN+rVV10 relaxation of a slab in our DFT code, 3 runs (40 to 96 atoms): 48 to 145 s each on 16 vCPUs (AMD EPYC).", "r²SCAN+rVV10 single point of a slab in our DFT code, 3 runs (40 to 96 atoms): 42 to 252 s each on 16 vCPUs (AMD EPYC)."]}